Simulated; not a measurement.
{"reaction": "InCl3 + (CH3)2NNH2 → In(CH3N(CH3)NH)Cl2 + HCl", "what": "Protolysis in the gas: the CH3N(CH3)NH of (CH3)2NNH2 takes the place of Cl on In, and that leaves with its H.", "about": "One reaction of two uncharged molecules in the gas. The first is a precursor for atomic layer or chemical vapour deposition, a fragment of one or the product of its earlier exchanges, and the other a co-reactant, etchant, by-product or radical that it may meet. Such reactions run where doses overlap, and are only analogues of those on a surface. The reaction was listed by rule, so the same pair may react faster in another way, and its molecules may never have been made. Each is taken as a monomer, though some, such as BH3 and many of Al's, dimerise. Formulas show which atoms are joined, and no multiple bonds.", "method": {"program": "PySCF 2.15.1, in Gaussian basis sets with density fitting. Elements beyond Kr have scalar-relativistic core potentials, and lighter ones no relativity.", "search": "The learned potential OrbMol-v2 searched each molecule's shapes, conformers and spins. It sought the path from random guesses with the bonds half made, and by drawing the free molecules together, and followed each saddle down on both sides. Isomers of one complex are taken to interconvert freely.", "structures": "The lowest few forms of each molecule and the lowest path's saddles were relaxed in ωB97X-D3(BJ), in def2-TZVP with def2-SVP on C and H. So were that path's intermediates, and the reactants' complex and the deepest one where the potential binds them by over 34 kJ/mol, in one whole spin. That functional also gave the harmonic vibrations (by finite differences), the dipoles, the Mayer bond orders and the Hirshfeld charges, whose free atoms are spherical, spin-restricted Hartree–Fock ones.", "energies": "Single points on those structures in def2-TZVPD, with no counterpoise correction. ωB97M-V is the main method, and each molecule has the spin that is lowest in it. Open shells are unrestricted, and so is a singlet saddle, pair's complex or molecule with a partly filled d shell, where ωB97X-D3(BJ) finds that lower. Those states were tested for stability only in that functional, from which the others start. The d⁰ molecules of Cr, Ru and Os were tested too, unless a doubt says otherwise, but are taken as open shells only where all four functionals prefer that by 8 kJ/mol or more, since exact exchange favours it. Other singlet molecules are restricted and untested. r²SCAN has no exact exchange, and usually puts barriers too low. Spin–orbit coupling is left out, but for the levels of free O, OH and halogen atoms, which are from separate first-order PBE0 runs in our DFT code.", "CCSD(T)": "On restricted Hartree–Fock orbitals with a frozen core, in def2-TZVPP, plus MP2's change on going to def2-QZVPP. It isn't extrapolated to a complete basis. Transition metals' outer s and p shells, and the d shells of Ga to Br and In to I, are correlated in these valence bases with no counterpoise correction, which overbinds their saddles and complexes (by up to 26 kJ/mol, or 39%, in a few tests in MP2).", "thermal_terms": "Ideal gases at 1 bar, of rigid rotors with unscaled harmonic vibrations, each in one conformer. The entropy of modes under about 100 cm⁻¹ is damped by Grimme's formula. All the methods share these terms.", "rates": "Transition-state theory from the free reactants over each saddle, with Eckart's tunnelling. That is in series with their meeting, as hard spheres 5 Å across, and with the products' parting, by detailed balance with such a meeting (or for a single product, with its falling apart at kT/h). They're forward rates, in the limit of high pressure, with any complex in a steady state. An error of 10 kJ/mol changes one eightfold at 300 °C. The shared entropies' error can be tenfold too, and isn't in the spread."}, "known_errors": ["Against measurements on small molecules, ωB97M-V missed three of our five marks. Its reaction enthalpies are off by 7 kJ/mol on average (8%) in 27 cases with no transition metal, which passed, and by 20 (24%) in 14 with one, which missed. Its 16 rates of abstraction are off threefold on average, which passed. Its 12 other rates are off twentyfold, and their changes between like cases by 106%, which missed. The worst are its only two of transition metals: Ti(NMe2)4 with NH3 is ten million times too slow, for no known reason, and Fe(CO)4 with H2, which changes spin, 20,000 times too fast. Its 20 activation energies are off by 7 kJ/mol (42%), which missed. In that order CCSD(T), which lacks that Ti case, is off by 6%, 16%, elevenfold, eightfold and 21%. Four more cases have no calculated rate. Nearly all the rates are of silanes and germanes, and none is of Mo, W, Ru, Rh or Ir, nor of an exchange between centres, a silylation, an addition to an oxo or a transfer of O.", "In 47 random cases with a rate, most of them small, a separate search from other random starts gave one over ten times higher in 1 (2%), by 300,000 times, and over ten times lower in 2.", "DFT refines only the potential's lowest saddle for a stage, unless that fails. "], "molecules": {"InCl3": {"spin": "singlet", "reacting_bonds": ["In–Cl 2.28 Å, order 1.06"], "charges_e": ["In +0.67"], "dipole_D": 0.01, "symmetry_number": 6}, "(CH3)2NNH2": {"spin": "singlet", "reacting_bonds": ["H–N 1.01 Å, order 0.99"], "dipole_D": 1.7, "symmetry_number": 1}, "In(CH3N(CH3)NH)Cl2": {"spin": "singlet", "reacting_bonds": ["In–N 2.03 Å, order 1.04; summed over that group's 2 donor atoms, 1.10"], "charges_e": ["In +0.62"], "dipole_D": 3.44, "symmetry_number": 1}, "HCl": {"spin": "singlet", "reacting_bonds": ["H–Cl 1.28 Å, order 0.99"], "dipole_D": 1.26, "symmetry_number": 1}}, "reaction_enthalpy_at_298_K_kJ_mol": {"ωB97M-V": 81.6, "PW6B95-D3(BJ)": 78.7, "PBE0-D3(BJ)": 78.1, "r²SCAN-D4": 72.0, "CCSD(T)": 72.6, "range": "9.6 kJ/mol, 13% of their mean size", "signs": "agree"}, "of_which_zero_point_kJ_mol": -13.8, "reaction_entropy_at_298_K_J_mol_K": -16.2, "ωB97M-V_reaction_free_energy_at_1_bar_kJ_mol": {"100 °C": 88.2, "200 °C": 90.5, "300 °C": 92.7, "400 °C": 94.9}, "paths": [{"whole_spin": "singlet", "tries": 64, "path": "The lowest found. A lower one may exist.", "stages": [{"no_barrier": "On the potential the free products can fall together into the reactants' complex with no barrier. ωB97X-D3(BJ) single points at 19 places on that approach, from +2 to -241 kJ/mol over those molecules in their lowest spins, show none over 4 kJ/mol, though one between two of them wouldn't show, and that functional and basis tend to bind more than ωB97M-V does."}], "lowest_complexes_found": [{"what": "the reactants' complex", "enthalpy_over_the_free_reactants_at_298_K_kJ_mol": {"ωB97M-V": -144.8, "PW6B95-D3(BJ)": -133.8, "PBE0-D3(BJ)": -139.0, "r²SCAN-D4": -143.7, "range": "11.0 kJ/mol, 8% of their mean size", "signs": "agree"}, "entropy_at_298_K_J_mol_K": -173.6, "parting": ["In–Cl 2.33 Å, order 0.95", "H–N 1.02 Å, order 0.96"], "forming": ["In–N 2.24 Å, order 0.42; summed over that group's 2 donor atoms, 0.47", "H–Cl 2.91 Å, order 0.03"], "charge_on_the_first_reactants_atoms_e": -0.31}]}], "rates": {"no_saddle": "The methods enter only by the reaction's free energy, so their agreement says nothing of the rate's error.", "°C": [100, 200, 300, 400], "log10_rate_constant_cm3_per_molecule_and_s": {"ωB97M-V": [-21.8, -19.3, -17.8, -16.6], "PW6B95-D3(BJ)": [-21.4, -19.0, -17.5, -16.4], "PBE0-D3(BJ)": [-21.3, -19.0, -17.4, -16.4], "r²SCAN-D4": [-20.4, -18.3, -16.9, -15.9], "CCSD(T)": [-20.5, -18.3, -16.9, -15.9], "range": [1.4, 1.0, 0.9, 0.7]}, "ωB97M-V_log10_chance_per_collision": [-12.3, -9.9, -8.4, -7.3], "ωB97M-V_limited_at_300_°C_by": "the products' parting, so this is only a ceiling, and the need to line up can make the real rate far lower"}, "doubts": ["Some of these results are doubtful; see the notes after them."], "notes_on_the_results": {"doubts": ["At 100 °C and 1 bar a complex's free energy in ωB97M-V is 79 kJ/mol under both the free reactants' and the products'. So once collisions have cooled it the pair can be held there, and the products may come far more slowly than this rate, which counts only free reactants."]}, "run_times": ["search over shapes, conformers and spins, with the learned potential OrbMol-v2, 4 runs (2 to 14 atoms): 10 to 35 s each on 4 vCPUs (AMD EPYC, Intel Xeon).", "ωB97X-D3(BJ) relaxations and vibrations, and single points in four functionals, in PySCF, 2 runs (4 to 14 atoms): 74 to 900 s each on 8 vCPUs (AMD EPYC, Intel Xeon).", "ωB97X-D3(BJ) relaxations and vibrations, and single points in four functionals, in PySCF, 2 runs (2 to 12 atoms): 8 to 291 s each on 4 vCPUs (AMD EPYC).", "search for a reaction's path, with the learned potential OrbMol-v2 (16 atoms): 416 s on 16 vCPUs (Intel Xeon).", "ωB97X-D3(BJ) single points along a path, in PySCF (16 atoms): 328 s on 8 vCPUs (AMD EPYC).", "ωB97X-D3(BJ) relaxation of a complex, its vibrations, and single points in four functionals, in PySCF (16 atoms): 1,258 s on 8 vCPUs (AMD EPYC).", "CCSD(T) in a triple-zeta basis, and MP2 in that and a quadruple-zeta one, in PySCF, 2 runs (4 to 12 atoms): 120 to 357 s each on 8 vCPUs (AMD EPYC).", "CCSD(T) in a triple-zeta basis, and MP2 in that and a quadruple-zeta one, in PySCF (14 atoms): 1,236 s on 16 vCPUs (AMD EPYC).", "CCSD(T) in a triple-zeta basis, and MP2 in that and a quadruple-zeta one, in PySCF (2 atoms): 4 s on 4 vCPUs (AMD EPYC)."]}